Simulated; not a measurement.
{"material": "P-6m2 WN(10-12) on Cmc2₁ BaZnF₄(010)", "family": "metals on semiconductors and insulators", "design": {"substrate": "BaZnF4", "film": "WN", "fit": 1}, "method": "One abrupt interface between two stoichiometric slabs in vacuum, at 0 K, with the film strained to the substrate. Indices are on the axes of each space group's standard setting. Each crystal was relaxed beforehand in r²SCAN+rVV10 in VASP. The learned potential PET-MAD ranked its faces and endings, and with D3 chose the arrangement, and but for magnetic metals and some other magnets set the film's thinning and inner displacements and each slab's far face, which DFT holds as they are. r²SCAN+rVV10 in our DFT code (PAW, 480 eV, dipole correction) relaxed up to 6 Å on each side of the interface, and the same atoms of each slab alone, for up to three pairs of endings. The values are those of the pair with the highest work of separation less the cost of its two cuts, which is the potential's less what the bare slabs gain in DFT. Band edges are those of the unstrained bulk crystals in HSE06, plus any spin–orbit shift from r²SCAN in VASP, lined up by the atoms' potentials in each slab's middle, and followed to the interface along any field there.", "check_against_measurements": {"summary": "The barriers were compared with published measurements on 249 pairs, whatever face was measured and with a pair's two barriers related by its measured gap, and were 0.45 eV off for electrons and 0.53 for holes (root mean square), with the largest misses on wide gaps. Their differences between two substrates under one metal beat predicting none, though for electrons only narrowly without the gaps of over 5 eV, but those between two metals on one substrate didn't: they were 0.44 eV off against 0.38, though 70% of those measured at 0.2 eV or more had the right sign. The works were compared with those of 62 pairs, mostly from liquid drops on ceramics or glass and then raised by 28% (the median by which the solid metals' calculated surface energies exceed their liquids' measured surface tensions), and were 0.76 J/m² too high on average, most of all on nitrides, SiC and diamond, and their differences were worse than predicting none (1.04 against 0.54 J/m²). The dipole is unchecked. Where two metals' barriers were calculated to differ by 0.65 eV or more, the measured difference was typically a third of that, so a ranking of metals is the calculation's, and may not hold in real contacts. The 25 electron barriers that were calculated at 0.6 eV or less, with 1.5 eV or more for holes, were 0.5 eV too low on average. About a fifth of the library was added after this comparison: most of its magnets, ordered alloys and semimetals, every crystal of over 24 atoms, and those with Pr, Nd or a noble gas. Eleven electron barriers with those metals, seven of them Cr's, were then 0.77 eV off, or 0.43 without Cr on BN, which was 2.2 eV too low. Three more were stopped unfinished.", "properties": {"electron barrier": {"bar": "missed, with an error in a change of substrate of 0.63 eV, against a bar of 0.40 and 1.31 for predicting no change", "least_change_taken_as_resolved": "0.65 eV"}, "hole barrier": {"bar": "missed, with an error in a change of substrate of 0.80 eV, against a bar of 0.40 and 1.71 for predicting no change", "least_change_taken_as_resolved": "0.8 eV"}}, "failed": {"a barrier's change between two metals on one substrate": "an error of 0.44 eV, against a bar of 0.40 and 0.38 for predicting no change", "work of separation": "an error in a change of 1.04 J/m², against a bar of 0.45 and 0.54 for predicting no change"}}, "known_limit": "Against measurements of liquid metals on crystals with a gap, this method's works of separation did worse than predicting no change. They are those of ideal, clean faces, and can be many times the measured ones, above all on diamond, SiC and nitrides. Our DFT code often warns that a k-mesh, which is shifted off Γ, lacks the crystal's symmetry. For 107 bulk crystals with that warning, the HSE06 gaps were within 0.1 eV of VASP's. Its effect on the slabs is untested.", "warnings": ["Nothing tests how far the two crystals would react in time, or whether this interface could be grown. Other faces, endings or oxygen contents can give very different values."], "caution": "Some of these results are doubtful; see the notes after them.", "substrate": {"formula": "BaZnF4", "space_group": "Cmc2_1", "lattice_lengths_A": [4.213, 14.326, 5.765], "face": "(010)", "cells_in_the_ending": 1, "outer_planes_before_relaxing": "F, F at 0.4 Å, Ba at 0.8 Å, ZnF at 1.7 Å", "on_the_relaxed_bare_face": "each element's outermost atom lies at a depth of 0.0 Å for F, 0.9 Å for Ba and 1.4 Å for Zn", "hse06_gap_eV": 7.17, "r2scan_rvv10_gap_without_spin_orbit_coupling_eV": 5.39, "spin_orbit_coupling_included": true, "bare_ionisation_energy_eV": 9.12, "bare_electron_affinity_eV": 1.95}, "film": {"formula": "WN", "space_group": "P-6m2", "lattice_lengths_A": [2.845, 2.845, 2.888], "face": "(10-12)", "cells_in_the_ending": 1, "outer_planes_before_relaxing": "W, N at 0.8 Å, W at 1.2 Å, N at 2.1 Å", "on_the_relaxed_bare_face": "each element's outermost atom lies at a depth of 0.0 Å for W and 0.6 Å for N", "note": "The lattice lengths are the unstrained crystal's, and the bare levels the strained film's.", "bare_work_function_eV": 4.41}, "fit": "3 cells of WN(10-12) on 2 of BaZnF₄(010), with [10-1-1] along [001], in 48.6 Å² and 132 atoms; the film is strained by +0.9% and −1.3% in the plane and +0.2% along its normal", "values": {"electron_barrier_eV": 0.88, "hole_barrier_eV": 6.28, "work_of_separation_J_per_m2": 0.94, "shortest_distance_across_A": 2.13, "interface_dipole_eV": 1.57}, "standard_errors": {}, "definitions": {"electron_barrier_eV": "The substrate's conduction edge less the Fermi level.", "hole_barrier_eV": "The Fermi level less the substrate's valence edge.", "work_of_separation_J_per_m2": "The energy to part the interface into two relaxed slabs, with the film still strained.", "shortest_distance_across_A": "The shortest distance between an atom of the substrate and one of the film.", "interface_dipole_eV": "How far joining raises the film's levels against the substrate's, from where a common vacuum level puts them."}, "search": ["the learned potential PET-MAD, with D3's dispersion, relaxed 32 placings, and has a work of separation of 1.29 J/m² for this one", "BaZnF₄ ends, before relaxing and in one cell of its face, in F, F at 0.4 Å, Ba at 0.8 Å, ZnF at 1.7 Å", "WN ends, before relaxing and in one cell of its face, in W, N at 0.8 Å, W at 1.2 Å, N at 2.1 Å"], "other_endings": [], "bonding": "shortest distance across 2.13 Å (W–F, the film's atom first); contacts within 1.17 times their covalent radii and 0.7 Å of both atoms' shortest: W–F 6.2 per nm² at 2.13–2.29 Å, N–Ba 2.1 per nm² at 3.25 Å, W–Ba 6.2 per nm² at 3.55–3.88 Å", "structure": {"cell_A": [[0.0, 5.765, 0.0], [-8.426, 0.0, 0.0], [0.0, 0.0, 48.0]], "symbols": "F F Ba Zn F F F F Zn Ba F F F F Ba Zn F F F F Zn Ba F F F F Ba Zn F F F F Zn Ba F F F F Ba Zn F F F F Zn Ba F F F F Ba Zn F F F F Zn Ba F F F F Ba Zn F F F F Zn Ba F F N W N W N W N W N W N W N W N W N W N W N W N W N W N W N W N W N W N W N W N W N W N W N W N W N W N W N W N W N W N W", "substrate_atoms": 72, "positions_from_the_learned_potential_A": [[-2.11, 4.34, 7.28], [-2.11, 1.53, 7.7], [-0.0, 2.94, 8.22], [-2.11, 5.64, 8.71], [-8.42, 5.59, 8.97], [-2.11, 3.82, 9.8], [-2.11, 0.86, 10.46], [-8.42, 2.65, 11.2], [-2.11, 2.68, 11.4], [-0.0, 5.75, 12.18], [-2.11, 4.24, 12.57], [-2.11, 1.48, 12.97], [-4.21, 4.36, 14.4], [-0.0, 1.35, 14.8], [-2.11, 2.87, 15.19], [-0.0, 5.56, 15.99], [-2.11, 5.52, 16.16], [-0.0, 3.7, 16.87], [-4.21, 0.81, 17.67], [-2.11, 2.64, 18.38], [-4.21, 2.67, 18.55], [-2.11, 5.75, 19.34], [-0.0, 4.24, 19.73], [-0.0, 1.48, 20.14], [-2.11, 4.36, 21.56], [-2.11, 1.35, 21.97], [-0.01, 2.92, 22.16], [-2.07, 5.58, 23.18], [-0.01, 5.66, 23.21], [-1.88, 3.65, 23.94], [-1.98, 0.89, 24.94], [-4.26, 2.81, 25.11], [-2.24, 2.69, 25.6], [-4.27, 5.52, 26.66], [-2.09, 4.43, 26.37], [-3.13, 1.98, 27.31], [-6.32, 4.34, 7.28], [-6.32, 1.53, 7.7], [-4.22, 2.94, 8.22], [-6.32, 5.64, 8.71], [-4.21, 5.59, 8.97], [-6.32, 3.82, 9.8], [-6.32, 0.86, 10.46], [-4.21, 2.65, 11.2], [-6.32, 2.68, 11.4], [-4.21, 5.75, 12.18], [-6.32, 4.24, 12.57], [-6.32, 1.48, 12.97], [-8.43, 4.36, 14.4], [-4.21, 1.35, 14.8], [-6.32, 2.87, 15.19], [-4.21, 5.56, 15.99], [-6.32, 5.52, 16.16], [-4.21, 3.7, 16.87], [-8.43, 0.81, 17.67], [-6.32, 2.64, 18.38], [-8.43, 2.67, 18.55], [-6.32, 5.75, 19.34], [-4.21, 4.24, 19.73], [-4.21, 1.48, 20.14], [-6.32, 4.36, 21.56], [-6.32, 1.35, 21.97], [-4.19, 2.93, 22.2], [-6.38, 5.57, 23.14], [-4.24, 5.47, 23.46], [-6.73, 3.74, 24.19], [-6.44, 0.74, 24.96], [-0.48, 2.45, 27.08], [-6.13, 2.57, 25.57], [-8.4, 5.65, 26.84], [-6.32, 3.98, 26.95], [-6.14, 1.61, 27.37], [-3.32, 3.95, 40.72], [-1.92, 5.1, 39.99], [-1.92, 1.44, 39.57], [-0.52, 2.86, 38.95], [-3.32, 5.09, 38.36], [-1.92, 0.77, 37.59], [-1.92, 2.89, 37.26], [-0.52, 4.33, 36.39], [-3.32, 0.77, 35.97], [-1.92, 2.22, 35.15], [-1.92, 4.39, 34.74], [-0.52, 0.06, 33.91], [-3.33, 2.22, 33.5], [-1.92, 3.69, 32.7], [-1.92, 0.09, 32.28], [-0.5, 1.51, 31.39], [-3.32, 3.67, 31.11], [-1.92, 5.07, 30.2], [-1.9, 1.39, 29.79], [-0.52, 2.99, 29.13], [-6.13, 3.95, 40.72], [-4.72, 5.1, 39.99], [-4.73, 1.44, 39.57], [-3.32, 2.86, 38.95], [-6.13, 5.09, 38.36], [-4.73, 0.77, 37.59], [-4.73, 2.89, 37.26], [-3.32, 4.33, 36.39], [-6.13, 0.77, 35.97], [-4.73, 2.22, 35.15], [-4.73, 4.39, 34.74], [-3.32, 0.06, 33.91], [-6.13, 2.22, 33.49], [-4.73, 3.68, 32.68], [-4.73, 0.08, 32.28], [-3.33, 1.51, 31.39], [-6.13, 3.62, 31.05], [-4.72, 5.07, 30.22], [-4.73, 1.42, 29.78], [-3.28, 2.98, 29.13], [-0.51, 3.95, 40.72], [-7.53, 5.1, 39.99], [-7.54, 1.44, 39.57], [-6.13, 2.86, 38.95], [-0.51, 5.09, 38.36], [-7.54, 0.77, 37.59], [-7.54, 2.89, 37.26], [-6.13, 4.33, 36.39], [-0.52, 0.77, 35.97], [-7.54, 2.22, 35.15], [-7.54, 4.39, 34.74], [-6.13, 0.06, 33.91], [-0.51, 2.22, 33.5], [-7.53, 3.68, 32.68], [-7.53, 0.09, 32.29], [-6.13, 1.49, 31.39], [-0.52, 3.66, 31.12], [-7.54, 5.07, 30.24], [-7.53, 1.41, 29.78], [-6.11, 2.99, 29.02]], "relaxed_positions_A": [[-2.11, 4.34, 7.28], [-2.11, 1.53, 7.7], [-0.0, 2.94, 8.22], [-2.11, 5.64, 8.71], [-8.42, 5.59, 8.97], [-2.11, 3.82, 9.8], [-2.11, 0.86, 10.46], [-8.42, 2.65, 11.2], [-2.11, 2.68, 11.4], [0.0, 5.75, 12.18], [-2.11, 4.24, 12.57], [-2.11, 1.48, 12.97], [-4.21, 4.36, 14.4], [0.0, 1.35, 14.8], [-2.11, 2.87, 15.19], [0.0, 5.56, 15.99], [-2.11, 5.52, 16.16], [0.0, 3.7, 16.87], [-4.21, 0.81, 17.67], [-2.11, 2.64, 18.38], [-4.21, 2.67, 18.55], [-2.11, 5.75, 19.34], [0.0, 4.24, 19.73], [0.0, 1.48, 20.14], [-2.11, 4.36, 21.56], [-2.11, 1.35, 21.97], [-0.02, 2.89, 22.24], [-2.06, 5.59, 23.22], [-0.02, 5.58, 23.1], [-1.92, 3.68, 23.99], [-1.87, 1.0, 24.88], [-4.26, 2.67, 25.16], [-2.2, 2.76, 25.74], [-4.4, 5.69, 26.47], [-2.23, 4.56, 26.4], [-3.0, 1.87, 27.36], [-6.32, 4.34, 7.28], [-6.32, 1.53, 7.7], [-4.22, 2.94, 8.22], [-6.32, 5.64, 8.71], [-4.21, 5.59, 8.97], [-6.32, 3.82, 9.8], [-6.32, 0.86, 10.46], [-4.21, 2.65, 11.2], [-6.32, 2.68, 11.4], [-4.21, 5.75, 12.18], [-6.32, 4.24, 12.57], [-6.32, 1.48, 12.97], [-8.43, 4.36, 14.4], [-4.21, 1.35, 14.8], [-6.32, 2.87, 15.19], [-4.21, 5.56, 15.99], [-6.32, 5.52, 16.16], [-4.21, 3.7, 16.87], [-8.43, 0.81, 17.67], [-6.32, 2.64, 18.38], [-8.43, 2.67, 18.55], [-6.32, 5.75, 19.34], [-4.21, 4.24, 19.73], [-4.21, 1.48, 20.14], [-6.32, 4.36, 21.56], [-6.32, 1.35, 21.97], [-4.2, 2.91, 22.34], [-6.4, 5.58, 23.17], [-4.23, 5.53, 23.5], [-6.51, 3.68, 23.94], [-6.61, 0.92, 24.87], [-0.43, 2.66, 26.96], [-6.2, 2.71, 25.6], [-8.55, 5.82, 27.04], [-6.55, 4.37, 26.45], [-6.15, 1.76, 27.34], [-3.25, 3.88, 40.84], [-1.84, 5.04, 40.1], [-1.84, 1.38, 39.68], [-0.44, 2.79, 39.06], [-3.25, 5.02, 38.48], [-1.84, 0.71, 37.71], [-1.85, 2.83, 37.38], [-0.44, 4.27, 36.51], [-3.25, 0.7, 36.08], [-1.85, 2.16, 35.27], [-1.85, 4.32, 34.85], [-0.44, -0.02, 34.03], [-3.25, 2.14, 33.59], [-1.85, 3.63, 32.79], [-1.84, 0.01, 32.38], [-0.44, 1.41, 31.47], [-3.25, 3.63, 31.16], [-1.86, 5.04, 30.31], [-1.82, 1.31, 29.86], [-0.42, 2.94, 29.23], [-6.06, 3.88, 40.84], [-4.65, 5.04, 40.1], [-4.65, 1.38, 39.68], [-3.25, 2.79, 39.06], [-6.05, 5.02, 38.48], [-4.65, 0.71, 37.71], [-4.66, 2.83, 37.38], [-3.25, 4.27, 36.51], [-6.06, 0.7, 36.08], [-4.65, 2.16, 35.27], [-4.65, 4.32, 34.85], [-3.26, -0.04, 34.01], [-6.06, 2.14, 33.59], [-4.66, 3.64, 32.79], [-4.66, 0.02, 32.34], [-3.24, 1.42, 31.48], [-6.05, 3.6, 31.15], [-4.66, 5.03, 30.29], [-4.65, 1.31, 29.87], [-3.22, 2.91, 29.21], [-0.44, 3.88, 40.84], [-7.46, 5.04, 40.1], [-7.46, 1.38, 39.68], [-6.06, 2.79, 39.06], [-0.44, 5.02, 38.48], [-7.46, 0.71, 37.71], [-7.46, 2.83, 37.38], [-6.06, 4.27, 36.51], [-0.44, 0.7, 36.08], [-7.46, 2.16, 35.27], [-7.46, 4.32, 34.85], [-6.05, -0.04, 34.02], [-0.44, 2.15, 33.58], [-7.46, 3.63, 32.79], [-7.46, 0.01, 32.38], [-6.06, 1.42, 31.49], [-0.44, 3.66, 31.16], [-7.45, 5.04, 30.32], [-7.48, 1.3, 29.84], [-6.04, 2.9, 29.2]], "largest_force_eV_per_A": 0.057}, "notes_on_the_results": {"warnings": ["The joined cell has rearranged, moving an atom of F in BaZnF₄ by 1.5 Å, and another search could end elsewhere.", "The crystals have begun to react or mix, and the values include that. These atoms have lost at least half of their shortest bonds to their own crystal, and are bonded to the other: 1 F of BaZnF₄ (from Zn to W)."]}, "run_times": ["structure search with the learned potential PET-MAD and D3 (132 atoms): 377 s on 16 vCPUs (AMD EPYC).", "r²SCAN+rVV10 potentials and edges of a bulk crystal in our DFT code (12 atoms): 6 s on 16 vCPUs (AMD EPYC).", "HSE06 band edges of a bulk crystal in our DFT code (12 atoms): 31 s on 16 vCPUs (Intel Xeon).", "r²SCAN+rVV10 relaxation of a slab in our DFT code, 3 runs (60 to 132 atoms): 62 to 700 s each on 16 vCPUs (AMD EPYC, Intel Xeon).", "r²SCAN+rVV10 single point of a slab in our DFT code, 3 runs (60 to 132 atoms): 62 to 217 s each on 16 vCPUs (AMD EPYC, Intel Xeon)."]}